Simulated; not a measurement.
{"formula": "La2Ni4P3", "space_group": "I-4m2", "property": "plasma frequency and Fermi velocity", "method": {"name": "r²SCAN", "program": "The DFT code and BoltzTraP2 26.3.1", "known_error": "In our tests on 28 metals, its plasma frequencies missed the measured ones by 13% in the median and were mostly too high, most of all in the magnets Fe and FeSn, at 1.7 and 2.6 times the measured."}, "notes": ["BoltzTraP2 interpolated the bands from 157 irreducible k-points. The sums over the Fermi surface are at 300 K, without spin–orbit coupling. The plasma frequency is Drude's, unscreened. All electrons are taken to have one mean free path λ, which isn't calculated. Correlations that make electrons heavier are left out."], "values": {"plasma_frequency_eV": 2.41, "rms_fermi_velocity_1e5_m_per_s": 3.46, "resistivity_times_mean_free_path_1e-16_ohm_m2": 33.0, "lowest_plasma_frequency_eV": 1.41, "highest_plasma_frequency_eV": 2.78, "resistivity_times_mean_free_path_along_best_axis_1e-16_ohm_m2": 24.7, "resistivity_times_mean_free_path_along_worst_axis_1e-16_ohm_m2": 101}, "structure": {"cell": {"a": 3.981, "c": 18.55}, "sites": [["La", "4e", 0, 0, 0.1295], ["Ni", "4e", 0, 0, 0.3046], ["Ni", "4f", 0, 0.5, 0.5005], ["P", "2c", 0, 0.5, 0.25], ["P", "4e", 0, 0, 0.4299]], "relaxed_in": "r²SCAN", "starting_structure": "a guess, made by putting other elements into a known structure and scaling its cell"}, "ground_state": {"method": "r²SCAN", "program": "dft", "energy_above_hull_meV_per_atom": 61, "magnetic_order": "none"}, "notes_on_the_results": {"notes": ["The plasma frequency is 2.78 eV in the ab plane and 1.41 along c, with a root mean square of 2.41. On their own k-mesh, these sums have 0.30 states per eV and atom at the Fermi level.", "The resistivity times λ is 24.7 × 10⁻¹⁶ Ω m² in the ab plane and 101 along c, with a harmonic mean of 33.0."]}, "run_times": {"this_property": ["r²SCAN single point with band energies (9 atoms, 400 k-points, bands at 60 k-points): 23 s on 4 vCPUs (AMD EPYC).", "r²SCAN single point with band energies, 2 runs (9 atoms, 400 k-points): 12 s (bands at 157 k-points) and 20 s (bands at 320 k-points) on 16 vCPUs (AMD EPYC).", "BoltzTraP2, band interpolation and Boltzmann transport, 2 runs (9 atoms, 5 bands): 2 s (60 irreducible k-points) and 2 s (157 irreducible k-points) on 4 vCPUs (AMD EPYC).", "Together these used 10 vCPU-minutes."]}}